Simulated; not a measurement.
{"material": "amorphous As₄₁Ga₁₄Te₄₅", "family": "chalcogenide glasses", "design": {"Ge": 0, "As": 41, "Sb": 0, "Si": 0, "Ga": 14, "chalcogens": {"Te": 100}}, "nominal_atomic_percent": {"As": 41, "Ga": 14, "Te": 45.0}, "method": "One small cell of this glass, which a learned potential quenched from the melt. r²SCAN-D3 in the DFT code relaxed the atoms without spin, in a cell whose volume the potential had set, and HSE06 was run on the result. A gap lies between a cell's highest filled and lowest empty levels at Γ. The gap without tail states leaves about four orbitals per hundred atoms out of each band. The formation energy is from the elements' crystals, with no correction. The quench is many orders of magnitude faster than any real melt's, and the glass has no hydrogen or pores, so a deposited film may be denser or lighter. This composition may crystallise or unmix when it is really melted. In tests r²SCAN-D3 lowered the potential's resting cells by 20 to 75 meV/atom, so the potential's structures are approximate.", "check_against_measurements": "None of these values has been checked against measurements.", "atoms_in_the_cell": {"As": 33, "Ga": 11, "Te": 36}, "shows_crystalline_order": false, "formation_energy_ev_per_atom": -0.001, "r2scan_gap_ev": 0.124, "r2scan_gap_without_tail_states_ev": 1.025, "hse06_gap_ev": 0.245, "hse06_gap_without_tail_states_ev": 1.348, "relaxation": {"converged": true, "steps": 15, "energy_change_ev": -2.526, "largest_force_left_ev_per_angstrom": 0.048}, "structure_from_the_learned_potential": {"cubic_cell_side_angstrom": 13.631, "positions_angstrom": {"As": [[3.094, 6.319, 3.688], [8.166, 6.203, 7.136], [2.672, 12.451, 1.874], [12.601, 11.262, 11.301], [5.548, 9.929, 3.159], [2.996, 4.413, 5.241], [9.059, 8.547, 11.199], [12.973, 8.883, 10.532], [7.927, 10.112, 9.618], [9.053, 3.521, 0.976], [2.684, 6.003, 7.111], [10.841, 8.204, 9.509], [7.469, 4.084, 2.794], [1.697, 13.058, 8.82], [7.201, 2.429, 13.37], [8.928, 9.018, 1.728], [11.567, 12.425, 9.379], [12.895, 13.455, 6.221], [4.342, 11.42, 6.989], [3.786, 7.729, 5.664], [13.143, 4.939, 8.37], [5.581, 3.073, 1.529], [2.628, 13.166, 6.48], [7.167, 12.66, 5.339], [9.544, 10.484, 3.628], [7.451, 6.643, 10.721], [12.286, 5.551, 2.344], [6.055, 13.169, 7.506], [2.212, 2.253, 12.207], [2.371, 2.926, 9.831], [6.981, 10.439, 1.13], [12.498, 8.002, 2.632], [13.423, 11.691, 7.899]], "Ga": [[9.095, 13.057, 12.239], [0.266, 1.213, 3.217], [12.656, 4.917, 4.71], [11.297, 5.718, 9.778], [1.242, 7.994, 3.431], [12.221, 2.147, 11.045], [10.21, 1.856, 4.286], [1.25, 7.223, 13.513], [1.046, 4.975, 10.343], [4.856, 5.304, 8.084], [6.709, 6.624, 0.533]], "Te": [[4.357, 0.69, 11.994], [11.152, 8.705, 4.776], [2.503, 1.428, 1.929], [9.674, 1.684, 11.091], [3.304, 11.06, 9.365], [12.436, 8.043, 12.949], [10.296, 13.395, 5.891], [5.958, 8.821, 12.965], [10.067, 10.611, 8.092], [2.48, 9.04, 1.311], [3.607, 11.901, 13.091], [10.687, 11.179, 13.069], [1.902, 9.566, 5.428], [2.493, 6.918, 11.226], [8.85, 4.766, 9.32], [4.411, 1.424, 6.688], [7.593, 1.7, 3.91], [0.196, 0.554, 12.288], [6.496, 4.382, 6.264], [11.63, 1.722, 2.092], [6.199, 7.615, 8.474], [7.402, 9.964, 5.22], [10.341, 4.126, 5.555], [13.264, 6.851, 6.415], [9.028, 5.741, 13.275], [0.729, 2.959, 5.232], [4.607, 5.106, 0.252], [7.407, 7.215, 3.003], [4.899, 12.491, 3.494], [4.829, 3.725, 10.152], [12.835, 2.25, 8.507], [7.032, 12.19, 10.864], [12.471, 4.642, 11.978], [13.594, 12.342, 3.959], [1.044, 5.019, 1.394], [7.847, 0.144, 0.823]]}}, "structure_relaxed_by_dft": {"cubic_cell_side_angstrom": 13.631, "positions_angstrom": {"As": [[3.096, 6.35, 3.583], [8.194, 6.321, 7.126], [2.484, 12.524, 1.829], [12.919, 11.192, 11.286], [4.902, 9.501, 2.778], [3.118, 4.288, 4.974], [8.965, 8.709, 11.254], [12.862, 8.801, 10.668], [7.956, 10.386, 9.669], [9.078, 3.315, 0.323], [2.801, 5.681, 6.977], [10.73, 8.121, 9.678], [7.682, 3.94, 2.433], [1.852, 13.113, 8.546], [6.977, 2.151, 13.223], [8.392, 8.904, 1.634], [11.865, 12.568, 9.535], [12.689, 13.441, 6.201], [4.436, 11.281, 6.66], [3.884, 7.513, 5.764], [12.9, 5.197, 8.738], [5.61, 2.981, 1.515], [2.885, 13.18, 6.19], [7.625, 12.588, 5.356], [9.453, 10.242, 3.42], [7.356, 6.823, 10.756], [12.397, 5.521, 2.405], [6.345, 12.822, 7.46], [2.172, 2.318, 12.114], [2.319, 3.043, 9.754], [6.392, 10.293, 0.939], [12.681, 7.963, 2.765], [13.465, 11.749, 7.829]], "Ga": [[9.454, 13.218, 12.309], [0.28, 1.221, 3.26], [12.641, 4.791, 4.749], [11.038, 5.833, 10.309], [1.329, 8.107, 3.677], [12.255, 2.388, 11.112], [10.234, 1.885, 4.302], [1.415, 7.223, 13.549], [1.14, 5.162, 10.446], [4.948, 5.126, 7.981], [6.422, 6.502, 0.432]], "Te": [[4.227, 0.644, 11.924], [10.969, 8.441, 4.666], [2.452, 1.485, 1.866], [9.673, 1.925, 11.23], [3.364, 11.079, 9.156], [12.699, 8.386, 13.288], [9.981, 0.132, 6.309], [5.666, 8.602, 12.687], [10.061, 11.049, 8.295], [2.507, 9.251, 1.471], [3.236, 11.949, 12.955], [11.22, 11.63, 13.26], [1.985, 9.359, 5.867], [2.668, 7.06, 11.287], [8.705, 4.871, 9.358], [4.843, 1.229, 6.754], [7.679, 1.607, 3.526], [0.147, 0.683, 12.286], [6.689, 4.469, 6.058], [11.67, 1.914, 2.175], [6.148, 7.561, 8.375], [7.823, 10.016, 5.461], [10.316, 4.081, 5.693], [13.166, 6.643, 6.609], [8.859, 5.807, 13.18], [0.836, 2.897, 5.335], [4.491, 4.827, 0.042], [7.032, 7.08, 2.935], [4.588, 12.095, 3.4], [4.839, 3.663, 10.15], [12.721, 2.62, 8.506], [7.232, 12.293, 11.262], [12.61, 4.768, 12.186], [13.519, 12.332, 4.033], [1.229, 5.056, 1.472], [7.815, 0.054, 0.873]]}}, "run_times": ["a learned potential's quench at 0.5 K/ps in LAMMPS, 4 melts to a run, 4 runs (400 atoms): 4,960 to 5,501 s each on 4 vCPUs (Intel Xeon).", "a learned potential's quench of 6 small cells in LAMMPS (80 atoms): 190 s on 4 vCPUs (Intel Xeon).", "r²SCAN-D3 relaxation, 6 runs (80 atoms): 113 to 676 s each on 16 vCPUs (AMD EPYC, Intel Xeon).", "r²SCAN-D3 single point, 6 runs (80 atoms): 9 to 34 s each on 16 vCPUs (AMD EPYC, Intel Xeon).", "HSE06 single point, 6 runs (80 atoms): 31 to 62 s each on 16 vCPUs (AMD EPYC, Intel Xeon)."]}